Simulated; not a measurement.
{"series": "Adsorption of BH3 on bare oxides", "what_changes": "the oxide", "about": "These values are gathered from the members' own records, and the series may have further members that aren't given here. A pair of members is compared in the methods that have both. The methods disagree on it if two put it in opposite orders, each by more than any stated margin, and it's otherwise too close to tell if one is within that margin. Signs are counted likewise. A percentage is null where the mean size is within the margin. Agreement between methods doesn't show that they're right.", "quantities": [{"quantity": "adsorption energy, in eV", "methods_and_checks": ["Plane-wave PAW DFT, with one adsorbate in a periodic slab's cell. A learned potential proposed the poses, r²SCAN+rVV10 relaxed the best, and the other functionals took its lowest structure, which they relaxed again on metals and left as it was elsewhere, so another form may be lower in them. Each value is for the lowest structure found in which the adsorbate stays whole, counted from the clean slab and the free adsorbate, and is negative for binding. A member that reacted in every start, or in effect in its lowest structure, is missing. Reactions weren't searched for and no barrier was calculated, so a member with no remark on a lower product may be only metastable too. Members can also differ in their cell, as each one's coverage shows, and unlike surfaces in their slab's thickness and in how fully they're ended."], "members": [{"member": "bare α-Al₂O₃(0001)", "note": "0.7 per nm²; B bonded to the surface's O at 1.56 Å; counted from the monomer, though its vapour can be largely dimers; its class is unchecked against measurements", "r²SCAN+rVV10": -1.96, "rev-vdW-DF2": -1.85, "RPBE-D3": -1.8, "HSE06-D3": -1.99, "ωB97M-V": -1.85}, {"member": "bare anatase TiO₂(101)", "note": "0.9 per nm²; H bonded to the surface's Ti at 1.89 Å; counted from the monomer, though its vapour can be largely dimers; its class is unchecked against measurements", "r²SCAN+rVV10": -1.58, "rev-vdW-DF2": -1.46, "RPBE-D3": -1.34, "HSE06-D3": -1.66, "ωB97M-V": -1.42}, {"member": "bare monoclinic ZrO₂(-111)", "note": "0.8 per nm²; B bonded to the surface's O at 1.48 Å; counted from the monomer, though its vapour can be largely dimers; its class is unchecked against measurements", "r²SCAN+rVV10": -2.4, "rev-vdW-DF2": -2.21, "RPBE-D3": -2.07, "HSE06-D3": -2.54, "ωB97M-V": -2.3}, {"member": "bare monoclinic HfO₂(-111)", "note": "0.8 per nm²; B bonded to the surface's O at 1.48 Å; counted from the monomer, though its vapour can be largely dimers; its class is unchecked against measurements", "r²SCAN+rVV10": -2.4, "rev-vdW-DF2": -2.16, "RPBE-D3": -2.01, "HSE06-D3": -2.48, "ωB97M-V": -2.24}], "agreement": {"margin": 0.05, "all methods": {"on_each_member's_sign": {"agree": 4, "disagree": 0}, "on_each_pair's_order": {"agree": 5, "disagree": 0, "too_close_to_tell": 1}}, "rev-vdW-DF2 against r²SCAN+rVV10": {"on_each_member's_sign": {"agree": 4, "disagree": 0}, "on_each_pair's_order": {"agree": 5, "disagree": 0, "too_close_to_tell": 1}, "mean_difference": 0.165, "mean_absolute_difference_as_percent_of_the_mean_size": 7.9, "mean_absolute_difference_in_changes_between_members_as_percent_of_their_mean_size": 15.9}, "RPBE-D3 against r²SCAN+rVV10": {"on_each_member's_sign": {"agree": 4, "disagree": 0}, "on_each_pair's_order": {"agree": 5, "disagree": 0, "too_close_to_tell": 1}, "mean_difference": 0.28, "mean_absolute_difference_as_percent_of_the_mean_size": 13.4, "mean_absolute_difference_in_changes_between_members_as_percent_of_their_mean_size": 26.9}, "HSE06-D3 against r²SCAN+rVV10": {"on_each_member's_sign": {"agree": 4, "disagree": 0}, "on_each_pair's_order": {"agree": 5, "disagree": 0, "too_close_to_tell": 1}, "mean_difference": -0.0825, "mean_absolute_difference_as_percent_of_the_mean_size": 4.0, "mean_absolute_difference_in_changes_between_members_as_percent_of_their_mean_size": 11.4}, "ωB97M-V against r²SCAN+rVV10": {"on_each_member's_sign": {"agree": 4, "disagree": 0}, "on_each_pair's_order": {"agree": 5, "disagree": 0, "too_close_to_tell": 1}, "mean_difference": 0.132, "mean_absolute_difference_as_percent_of_the_mean_size": 6.4, "mean_absolute_difference_in_changes_between_members_as_percent_of_their_mean_size": 7.9}}}]}